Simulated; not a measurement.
{"property": "nucleation of a metal on a surface: a small cluster, flat against heaped", "metal": "Rh", "atoms": 3, "substrate": "bare TiC(100)", "series": ["Rh clusters on bare TiC(100), by the number of atoms", "Clusters of 3 atoms on bare TiC(100), by the metal", "Clusters of 3 Rh atoms, by the substrate"], "slab": "The slab was cut from the bulk crystal, with 4 atomic layers. The lowest 2 are held at the bulk's places. Its cell has 104 atoms. ", "method": "Plane-wave PAW DFT, with a dipole correction, a 3×3 k-mesh and 0.15 eV of Gaussian smearing, from which the energies are extrapolated to none. r²SCAN+rVV10 (cutoff 450 eV) chose the structures. RPBE (420 eV) and PBEsol (420 eV) relaxed those again wherever they give a value, with no wider search. All are on r²SCAN+rVV10's lattice. In the DFT code each final energy had a search for lower electronic states with collinear spins, which doesn't try every magnetic order. There is no spin–orbit, zero-point or thermal term, and no vibrations were calculated. The free atom is in each method's lowest state, which needn't be the real atom's.", "search": "The learned potentials PET-MAD-S v1.6.0 and PET-OMat-S v1.0.0 (with D3) and a third one relaxed 370 random, grown and altered starts, and any that split or came within 4.3 Å of its periodic image was dropped. r²SCAN+rVV10 at 450 eV on a 2×2 k-mesh shifted off Γ began to relax 21 of their low structures, and went on with 6, of which 4 had the full settings. A potential also chose some of the relaxations' steps, but every structure here ends on DFT's own forces (at most 0.06 eV/Å, or 0.08 in the other relaxed methods).", "definitions": "A cluster is heaped if an atom sits on top of others, or stands over 1.2 Å above one and clearly further from the slab, so an upright one counts. Any other is called flat, and can be tilted, puckered or even three-dimensional. Either may be a saddle. One under which a bond of the slab has parted counts apart, as reacted. Reactions, alloying and defects weren't searched for. But for their difference, the energies are of the lower of flat and heaped, and a positive binding is a gain.", "known_errors": "This method missed our own marks against measurements. In r²SCAN+rVV10, dimers' binding on metals had a median error of 47% (0.09 eV; always guessing the measured median gives 34%), too strong in 6 of 14, with the right sign in 10 of 11 changes over 0.1 eV. Lone atoms' binding, nearly all on metals, had a median error of 26% (0.53 eV; always guessing the measured median gives 15%), too strong in 21 of 26, with the right sign in 48 of 62 changes over 0.1 eV. Whether the flat cluster of six is the lower gave the observed wetting in 50 of 59 pairs, and wrongly said 'wets' in 9 and 'does not wet' in 0, while guessing that metals alone are wetted gets 50. No nitride, silica or passivated face was among these. A search of twice the effort from another seed, on 25 random pairs of this sort, ended over 0.1 eV lower for 8 of 129 structures and as much higher for 1 (by at most 1.2 eV, or 11% of that one's binding against free atoms). It found 6 forms that the first hadn't, and missed 3. With a denser mesh (and a metal one layer thicker) or a wider sheet, the binding per atom of 12 clusters of four against free atoms moved by at most 0.09 eV (2%). Heaped less flat moved by at most 0.11 eV (10% of its mean size), but for one case whose new search missed the lowest heap, by 2.0 eV.", "doubts": ["Some of these results are doubtful; see the notes after them."], "energies_eV": {"heaped less flat, for the whole cluster (positive if flat is lower)": {"r²SCAN+rVV10": 1.79, "RPBE": 1.67, "PBEsol": 2.04}, "binding per atom, against lone adatoms": {"r²SCAN+rVV10": 0.48, "RPBE": 0.46, "PBEsol": 0.48}, "binding of the last atom, against a lone adatom": {"r²SCAN+rVV10": 0.67, "RPBE": 0.65, "PBEsol": 0.64}, "energy per atom over the bulk metal": {"r²SCAN+rVV10": 1.15, "RPBE": 0.89, "PBEsol": 1.13}, "binding per atom, against free atoms": {"r²SCAN+rVV10": 4.64, "RPBE": 4.1, "PBEsol": 5.55}}, "agreement_on_the_sign": {"heaped less flat, for the whole cluster (positive if flat is lower)": "all 3 methods agree", "binding per atom, against lone adatoms": "all 3 methods agree"}, "reacted_over_the_lowest_intact_in_r²SCAN+rVV10_eV": -0.18, "structures_in_r²SCAN+rVV10": {"surface_cell_ang": [[11.02, 0.0], [0.0, 11.02]], "flat": {"shape": "a line", "raised_atoms": 0, "distances_between_neighbours_ang": [2.58, 2.58], "each_atom's_nearest_in_the_slab_ang": ["C 1.89", "C 1.85", "C 1.89"], "heights_over_the_clean_slab's_highest_atom_but_H_ang": [1.82, 1.74, 1.82], "largest_move_of_a_slab_atom_but_H_ang": 0.12, "bader_charge_e": -0.76, "atoms'_Hirshfeld_moments_muB": [0.0, 0.0, 0.0], "moment_of_the_cell_muB": 0.0, "work_function_eV": 4.01, "binding_within_the_cluster_lifted_off_and_frozen_eV": 3.66, "binding_of_that_frozen_cluster_to_the_slab_eV": 10.26, "distance_to_its_periodic_image_ang": 7.3, "atoms_from_its_middle_ang": ["Rh 2.15 -1.42 0.03", "Rh 0.00 0.00 -0.05", "Rh -2.15 1.42 0.03"], "nearest_slab_atoms_ang": ["C 0.00 0.00 -1.91", "C 2.55 -1.70 -1.80", "C -2.55 1.70 -1.80", "Ti -2.17 -0.49 -1.86", "Ti 2.17 0.49 -1.86", "Ti 0.38 -2.19 -1.86", "Ti -0.38 2.19 -1.86", "Ti 4.70 -1.27 -1.89", "Ti -4.70 1.27 -1.89", "Ti 2.98 -3.86 -1.89", "Ti -2.98 3.86 -1.89"]}, "heaped": {"shape": "planar", "raised_atoms": 1, "distances_between_neighbours_ang": [2.44, 2.44], "each_atom's_nearest_in_the_slab_ang": ["C 1.99, C 2.15", "C 1.99, C 2.15", "C 2.82"], "heights_over_the_clean_slab's_highest_atom_but_H_ang": [1.73, 1.73, 3.49], "largest_move_of_a_slab_atom_but_H_ang": 0.67, "bader_charge_e": -0.16, "atoms'_Hirshfeld_moments_muB": [0.3, 0.3, 1.6], "moment_of_the_cell_muB": 2.4, "work_function_eV": 4.08, "binding_within_the_cluster_lifted_off_and_frozen_eV": 4.79, "binding_of_that_frozen_cluster_to_the_slab_eV": 7.33, "distance_to_its_periodic_image_ang": 8.4, "atoms_from_its_middle_ang": ["Rh -0.94 -1.40 -0.59", "Rh 0.92 1.41 -0.59", "Rh 0.02 -0.01 1.18"], "nearest_slab_atoms_ang": ["C -0.01 0.01 -1.65", "C 1.68 2.54 -2.25", "C -1.70 -2.53 -2.25", "Ti 0.53 -2.22 -2.38", "Ti -0.54 2.24 -2.39", "Ti 2.25 0.37 -2.39", "Ti -2.27 -0.36 -2.39"]}, "reacted": {"shape": "planar", "distances_between_neighbours_ang": [2.73, 2.74], "each_atom's_nearest_in_the_slab_ang": ["C 2.01, C 2.04", "C 1.95, C 2.12", "C 1.95, C 2.12"], "heights_over_the_clean_slab's_highest_atom_but_H_ang": [1.75, 1.76, 1.76], "slab_bonds_parted": {"C–Ti": 1}, "largest_move_of_a_slab_atom_but_H_ang": 0.96, "bader_charge_e": -0.26, "atoms'_Hirshfeld_moments_muB": [0.0, 0.0, 0.0], "moment_of_the_cell_muB": 0.0, "work_function_eV": 4.05, "distance_to_its_periodic_image_ang": 8.3, "atoms_from_its_middle_ang": ["Rh -0.78 -1.17 -0.01", "Rh 1.84 -0.39 0.00", "Rh -1.07 1.55 0.01"], "nearest_slab_atoms_ang": ["C 0.24 0.37 -0.82", "C -1.37 -2.05 -1.74", "C -2.19 2.23 -1.66", "C 2.90 -1.16 -1.67", "Ti 2.61 1.08 -1.82", "Ti -0.01 2.82 -1.82", "Ti 0.82 -1.74 -1.86", "Ti -1.92 0.09 -1.86"]}}, "lone_adatom": {"binding_against_the_free_atom_eV": {"r²SCAN+rVV10": 4.16, "RPBE": 3.64, "PBEsol": 5.07}, "in_r²SCAN+rVV10": {"each_atom's_nearest_in_the_slab_ang": ["C 2.09, C 2.09"], "heights_over_the_clean_slab's_highest_atom_but_H_ang": [1.61], "largest_move_of_a_slab_atom_but_H_ang": 0.16, "bader_charge_e": -0.06, "atoms'_Hirshfeld_moments_muB": [0.0], "moment_of_the_cell_muB": 0.0, "work_function_eV": 4.18}}, "free_atom's_unpaired_electrons": {"r²SCAN+rVV10": 3.0, "RPBE": 3.0, "PBEsol": 3.0}, "bulk_metal_cohesive_energy_eV": {"r²SCAN+rVV10": 5.79, "RPBE": 4.99, "PBEsol": 6.68}, "clean_slab_in_r²SCAN+rVV10": {"work_function_eV": 4.5}, "other_runs": "Those of the lone adatom, the clean slab and the other references are in this pair's record of two atoms, and each smaller cluster's in its own.", "notes_on_the_results": {"doubts": ["With 3 Rh a reacted structure lies lower in r²SCAN+rVV10, so the intact ones that the energies use are only metastable."]}, "run_times": ["relaxations with a learned potential, and not DFT, 4 runs (107 atoms): 1 to 14 s each on one shared H100.", "search for a cluster's structures on the learned potential PET-MAD-S v1.6.0 (107 atoms): 795 s on 8 vCPUs (AMD EPYC).", "search for a cluster's structures on the learned potential PET-OMat-S v1.0.0 (107 atoms): 444 s on 8 vCPUs (AMD EPYC).", "r²SCAN+rVV10 points of a first look at a cluster, in the DFT code, 9 runs (107 atoms): 101 to 210 s each on 16 vCPUs (AMD EPYC, Intel Xeon).", "r²SCAN+rVV10 points of a first look at a cluster (first steps chosen on PET-MAD-S v1.6.0, corrected to them), in the DFT code, 6 runs (107 atoms): 119 to 331 s each on 16 vCPUs (AMD EPYC, Intel Xeon).", "r²SCAN+rVV10 points of a first look at a cluster (first steps chosen on PET-OMat-S v1.0.0, corrected to them), in the DFT code, 6 runs (107 atoms): 96 to 464 s each on 16 vCPUs (AMD EPYC, Intel Xeon).", "r²SCAN+rVV10 points that relax a cluster (first steps chosen on PET-MAD-S v1.6.0, corrected to them), in the DFT code (107 atoms): 220 s on 8 vCPUs (Intel Xeon).", "r²SCAN+rVV10 points that relax a cluster (first steps chosen on PET-MAD-S v1.6.0, corrected to them), in the DFT code (107 atoms): 217 s on 16 vCPUs (AMD EPYC).", "r²SCAN+rVV10 points that relax a cluster, with the search for lower states, in the DFT code, 2 runs (107 atoms): 297 to 357 s each on 32 vCPUs (AMD EPYC).", "r²SCAN+rVV10 points that relax a cluster, with the search for lower states (first steps chosen on PET-OMat-S v1.0.0, corrected to them), in the DFT code (107 atoms): 558 s on 32 vCPUs (AMD EPYC).", "r²SCAN+rVV10 points that relax a cluster, with the search for lower states (first steps chosen on PET-MAD-S v1.6.0, corrected to them), in the DFT code (107 atoms): 368 s on 32 vCPUs (AMD EPYC).", "RPBE points that relax a cluster, with the search for lower states, in the DFT code (107 atoms): 344 s on 32 vCPUs (Intel Xeon).", "PBEsol points that relax a cluster, with the search for lower states, in the DFT code (107 atoms): 146 s on 32 vCPUs (AMD EPYC).", "r²SCAN+rVV10 single points of a cluster lifted off its slab, with the search for lower states, in the DFT code, 2 runs (3 atoms): 490 to 763 s each on 8 vCPUs (Intel Xeon).", "RPBE points that relax a cluster, with the search for lower states (first steps chosen on PET-MAD-S v1.6.0, corrected to them), in the DFT code (107 atoms): 313 s on 32 vCPUs (AMD EPYC).", "PBEsol points that relax a cluster, with the search for lower states (first steps chosen on PET-MAD-S v1.6.0, corrected to them), in the DFT code (107 atoms): 208 s on 32 vCPUs (AMD EPYC)."]}